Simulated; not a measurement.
{"material": "C2/c SnNb₂O₆(100) on Fm-3m Rb₂O(111)", "family": "junctions of semiconductors and insulators", "design": {"substrate": "Rb2O", "film": "SnNb2O6", "fit": 1}, "method": "One abrupt interface between two stoichiometric slabs in vacuum, at 0 K, with the film strained to the substrate. Indices are on the axes of each space group's standard setting. Each crystal was relaxed beforehand in r²SCAN+rVV10 in VASP. The learned potential PET-MAD ranked its faces and endings, and with D3 chose the arrangement, and but for magnetic metals and some other magnets set the film's thinning and inner displacements and each slab's far face, which DFT holds as they are. r²SCAN+rVV10 in our DFT code (PAW, 480 eV, dipole correction) relaxed up to 6 Å on each side of the interface, and the same atoms of each slab alone, for up to three pairs of endings. The values are those of the pair with the highest work of separation less the cost of its two cuts, which is the potential's less what the bare slabs gain in DFT. Band edges are those of the unstrained bulk crystals in HSE06, plus any spin–orbit shift from r²SCAN in VASP, lined up by the atoms' potentials in each slab's middle, and followed to the interface along any field there.", "check_against_measurements": {"summary": "The valence offsets were compared with published measurements on 103 pairs, whatever face was measured, and the conduction offsets on 40, many of them derived from measured gaps. They were 0.91 and 0.93 eV off (root mean square). Half of the valence offsets were within 0.38 eV, but 19 missed by over 1 eV, and the worst by 3.9 eV. Sorted afterwards, those with a face that is said to be made neutral by a partly filled plane, or with a warning of a field, did no better than predicting no change, and those with a gap of over 6 eV were about 1.2 eV off. The work and the dipole are unchecked. About a fifth of the library was added after this comparison: most of its magnets, ordered alloys and semimetals, every crystal of over 24 atoms, and those with Pr, Nd or a noble gas.", "properties": {"valence offset": {"bar": "missed, with a mean error in a change of 0.92 eV, against a bar of 0.35 and 1.76 for predicting no change", "least_change_taken_as_resolved": "0.95 eV"}, "conduction offset": {"bar": "missed, with a mean error in a change of 0.70 eV, against a bar of 0.35 and 1.42 for predicting no change", "least_change_taken_as_resolved": "0.95 eV"}}}, "known_limit": "Our DFT code often warns that a k-mesh, which is shifted off Γ, lacks the crystal's symmetry. For 107 bulk crystals with that warning, the HSE06 gaps were within 0.1 eV of VASP's. Its effect on the slabs is untested.", "warnings": ["Nothing tests how far the two crystals would react in time, or whether this interface could be grown. Other faces, endings or oxygen contents can give very different values."], "caution": "Some of these results are doubtful; see the notes after them.", "substrate": {"formula": "Rb2O", "space_group": "Fm-3m", "lattice_lengths_A": [6.706, 6.706, 6.706], "face": "(111)", "cells_in_the_ending": 1, "outer_planes_before_relaxing": "Rb, O at 1.0 Å, Rb at 1.9 Å", "on_the_relaxed_bare_face": "each element's outermost atom lies at a depth of 0.0 Å for Rb and 1.1 Å for O", "hse06_gap_eV": 2.75, "r2scan_rvv10_gap_without_spin_orbit_coupling_eV": 1.77, "spin_orbit_coupling_included": true, "bare_ionisation_energy_eV": 2.36, "bare_electron_affinity_eV": -0.38}, "film": {"formula": "SnNb2O6", "space_group": "C2/c", "lattice_lengths_A": [17.081, 4.876, 5.55], "face": "(100)", "cells_in_the_ending": 1, "outer_planes_before_relaxing": "Sn, O₂ at 1.2 Å, O₂ at 2.4 Å, Nb₂ at 2.9 Å (the cut goes through a plane of Sn₂, and leaves it partly filled, with Sn)", "on_the_relaxed_bare_face": "each element's outermost atom lies at a depth of 0.0 Å for Sn, 0.8 Å for O and 2.4 Å for Nb", "note": "The lattice lengths are the unstrained crystal's, and the bare levels the strained film's.", "hse06_gap_eV": 2.48, "r2scan_rvv10_gap_without_spin_orbit_coupling_eV": 1.91, "spin_orbit_coupling_included": true, "bare_ionisation_energy_eV": 5.44, "bare_electron_affinity_eV": 2.96}, "fit": "3 cells of SnNb₂O₆(100) on 4 of Rb₂O(111), with [010] along [10-1], in 77.9 Å² and 222 atoms; the film is strained by −1.4% and −2.8% in the plane and +1.7% along its normal", "values": {"valence_offset_eV": -0.45, "conduction_offset_eV": -0.72, "work_of_separation_J_per_m2": 1.18, "shortest_distance_across_A": 1.99, "interface_dipole_eV": 2.63, "alignment": "staggered (type II), with the lower conduction edge in SnNb₂O₆ and the higher valence edge in Rb₂O"}, "standard_errors": {}, "definitions": {"valence_offset_eV": "The film's valence edge less the substrate's.", "conduction_offset_eV": "The film's conduction edge less the substrate's.", "work_of_separation_J_per_m2": "The energy to part the interface into two relaxed slabs, with the film still strained.", "shortest_distance_across_A": "The shortest distance between an atom of the substrate and one of the film.", "interface_dipole_eV": "How far joining raises the film's levels against the substrate's, from where a common vacuum level puts them."}, "search": ["the learned potential PET-MAD, with D3's dispersion, relaxed 32 placings, and has a work of separation of 1.34 J/m² for this one", "Rb₂O ends, before relaxing and in one cell of its face, in Rb, O at 1.0 Å, Rb at 1.9 Å", "SnNb₂O₆ ends, before relaxing and in one cell of its face, in Sn, O₂ at 1.2 Å, O₂ at 2.4 Å, Nb₂ at 2.9 Å (the cut goes through a plane of Sn₂, and leaves it partly filled, with Sn)"], "other_endings": [], "bonding": "shortest distance across 1.99 Å (Sn–O, the film's atom first); contacts within 1.17 times their covalent radii and 0.7 Å of both atoms' shortest: Sn–O 2.6 per nm² at 1.99–2.00 Å, O–Rb 20.5 per nm² at 2.64–3.24 Å, Sn–Rb 3.9 per nm² at 3.40–3.67 Å", "structure": {"cell_A": [[4.742, 0.0, 0.0], [0.0, 16.426, 0.0], [0.0, 0.0, 60.48]], "symbols": "Rb O Rb Rb O Rb Rb O Rb Rb O Rb Rb O Rb Rb O Rb Rb O Rb Rb O Rb Rb O Rb Rb O Rb Rb O Rb Rb O Rb Rb O Rb Rb O Rb Rb O Rb Rb O Rb Rb O Rb Rb O Rb Rb O Rb Rb O Rb Sn O O O O Nb Nb O O O O Nb Nb O O O O Sn Sn O O O O Nb Nb O O O O Nb Nb O O O O Sn Sn O O O O Nb Nb O O O O Nb Nb O O O O Sn Sn O O O O Nb Nb O O O O Nb Nb O O O O Sn Sn O O O O Nb Nb O O O O Nb Nb O O O O Sn Sn O O O O Nb Nb O O O O Nb Nb O O O O Sn Sn O O O O Nb Nb O O O O Nb Nb O O O O Sn Sn O O O O Nb Nb O O O O Nb Nb O O O O Sn Sn O O O O Nb Nb O O O O Nb Nb O O O O Sn", "substrate_atoms": 60, "positions_from_the_learned_potential_A": [[2.38, 1.36, 7.9], [4.74, 2.74, 9.07], [0.0, 16.42, 10.02], [0.0, 2.74, 11.98], [0.0, 0.0, 12.96], [2.37, 1.37, 13.93], [0.0, 0.0, 15.87], [2.37, 1.37, 16.84], [0.0, 2.74, 17.8], [2.37, 1.37, 19.74], [0.0, 2.74, 20.71], [0.05, 16.42, 21.61], [4.35, 2.53, 23.98], [0.11, 0.01, 24.29], [4.04, 0.52, 26.87], [0.01, 5.47, 7.9], [2.36, 6.84, 9.07], [2.37, 4.1, 10.02], [2.37, 6.84, 11.98], [2.37, 4.11, 12.96], [0.0, 5.48, 13.93], [2.37, 4.11, 15.87], [0.0, 5.48, 16.84], [2.37, 6.84, 17.8], [0.0, 5.48, 19.74], [2.37, 6.84, 20.71], [2.22, 4.05, 21.77], [2.23, 6.69, 24.09], [1.19, 4.39, 25.19], [4.12, 5.99, 26.88], [2.38, 9.58, 7.9], [4.74, 10.95, 9.07], [0.0, 8.21, 10.02], [0.0, 10.95, 11.98], [0.0, 8.21, 12.96], [2.37, 9.58, 13.93], [0.0, 8.21, 15.87], [2.37, 9.58, 16.84], [0.0, 10.95, 17.8], [2.37, 9.58, 19.74], [0.0, 10.95, 20.71], [4.69, 8.24, 21.73], [0.34, 10.9, 23.77], [0.48, 8.49, 25.25], [3.83, 11.23, 26.84], [0.01, 13.68, 7.9], [2.36, 15.06, 9.07], [2.37, 12.32, 10.02], [2.37, 15.06, 11.98], [2.37, 12.32, 12.96], [0.0, 13.69, 13.93], [2.37, 12.32, 15.87], [0.0, 13.69, 16.84], [2.37, 15.06, 17.8], [0.0, 13.69, 19.74], [2.37, 15.06, 20.71], [2.48, 12.4, 21.74], [2.47, 15.35, 23.65], [2.66, 12.42, 24.41], [0.18, 13.84, 25.22], [1.84, 10.87, 52.58], [2.88, 14.71, 51.77], [3.38, 11.9, 51.64], [0.98, 13.0, 50.59], [0.81, 15.82, 50.71], [2.16, 14.33, 50.13], [4.31, 11.67, 50.09], [3.01, 10.58, 49.16], [3.52, 13.34, 49.17], [1.14, 14.52, 48.19], [0.61, 11.76, 48.14], [2.01, 10.77, 47.25], [4.53, 13.5, 47.25], [3.06, 12.2, 46.79], [3.47, 14.94, 46.79], [1.25, 10.34, 45.58], [0.54, 13.08, 45.57], [4.49, 11.24, 44.32], [2.05, 13.97, 44.32], [0.54, 14.87, 43.07], [1.25, 12.13, 43.07], [3.47, 13.02, 41.85], [3.06, 10.28, 41.85], [4.53, 14.45, 41.4], [2.01, 11.71, 41.4], [0.58, 10.77, 40.5], [1.21, 13.5, 40.5], [3.58, 14.6, 39.46], [2.95, 11.86, 39.46], [4.38, 10.91, 38.57], [2.16, 13.65, 38.57], [0.69, 12.35, 38.11], [1.1, 15.08, 38.11], [3.62, 10.49, 36.89], [2.91, 13.23, 36.89], [2.12, 11.39, 35.64], [4.42, 14.12, 35.64], [2.91, 15.01, 34.39], [3.62, 12.28, 34.39], [1.1, 13.16, 33.17], [0.69, 10.43, 33.17], [2.13, 14.61, 32.74], [4.35, 11.84, 32.72], [2.93, 10.92, 31.82], [3.56, 13.62, 31.82], [1.2, 14.74, 30.78], [0.54, 11.95, 30.74], [1.99, 10.92, 29.77], [4.59, 13.68, 30.01], [2.92, 12.55, 29.31], [3.47, 15.13, 29.42], [1.37, 10.54, 28.09], [0.49, 13.39, 28.27], [2.36, 14.16, 27.79], [1.84, 16.35, 52.58], [2.88, 3.76, 51.77], [3.38, 0.95, 51.64], [0.98, 2.04, 50.59], [0.81, 4.87, 50.71], [2.16, 3.38, 50.13], [4.31, 0.72, 50.09], [3.01, 16.05, 49.16], [3.52, 2.39, 49.17], [1.14, 3.57, 48.19], [0.61, 0.81, 48.14], [2.01, 16.24, 47.25], [4.53, 2.55, 47.25], [3.06, 1.25, 46.79], [3.47, 3.99, 46.79], [1.25, 15.82, 45.58], [0.54, 2.13, 45.57], [4.49, 0.29, 44.32], [2.05, 3.02, 44.32], [0.54, 3.91, 43.07], [1.25, 1.18, 43.07], [3.47, 2.07, 41.85], [3.06, 15.75, 41.85], [4.53, 3.5, 41.4], [2.01, 0.76, 41.4], [0.58, 16.24, 40.5], [1.21, 2.55, 40.5], [3.58, 3.65, 39.46], [2.95, 0.91, 39.46], [4.38, 16.39, 38.57], [2.16, 2.7, 38.57], [0.69, 1.4, 38.11], [1.1, 4.13, 38.11], [3.62, 15.96, 36.89], [2.91, 2.28, 36.89], [2.12, 0.44, 35.64], [4.42, 3.17, 35.64], [2.91, 4.06, 34.39], [3.62, 1.33, 34.39], [1.1, 2.21, 33.17], [0.69, 15.9, 33.17], [2.17, 3.68, 32.7], [4.39, 0.96, 32.72], [2.98, 16.36, 31.8], [3.59, 2.69, 31.82], [1.28, 3.78, 30.73], [0.58, 1.08, 30.73], [2.04, 0.16, 29.93], [4.56, 2.86, 29.79], [3.06, 1.59, 29.39], [3.63, 4.39, 29.49], [1.4, 16.04, 28.26], [0.48, 2.62, 28.08], [1.95, 3.48, 26.81], [1.84, 5.39, 52.58], [2.88, 9.23, 51.77], [3.38, 6.43, 51.64], [0.98, 7.52, 50.59], [0.81, 10.35, 50.71], [2.16, 8.85, 50.13], [4.31, 6.19, 50.09], [3.01, 5.1, 49.16], [3.52, 7.86, 49.17], [1.14, 9.04, 48.19], [0.61, 6.29, 48.14], [2.01, 5.29, 47.25], [4.53, 8.03, 47.25], [3.06, 6.72, 46.79], [3.47, 9.46, 46.79], [1.25, 4.87, 45.58], [0.54, 7.61, 45.57], [4.49, 5.76, 44.32], [2.05, 8.5, 44.32], [0.54, 9.39, 43.07], [1.25, 6.66, 43.07], [3.47, 7.54, 41.85], [3.06, 4.8, 41.85], [4.53, 8.97, 41.4], [2.01, 6.24, 41.4], [0.58, 5.29, 40.5], [1.21, 8.03, 40.5], [3.58, 9.13, 39.46], [2.95, 6.39, 39.46], [4.38, 5.44, 38.57], [2.16, 8.18, 38.57], [0.69, 6.87, 38.11], [1.1, 9.61, 38.11], [3.62, 5.01, 36.89], [2.91, 7.76, 36.89], [2.12, 5.91, 35.64], [4.42, 8.65, 35.64], [2.91, 9.54, 34.39], [3.62, 6.8, 34.39], [1.1, 7.69, 33.17], [0.69, 4.95, 33.17], [2.15, 9.14, 32.72], [4.38, 6.4, 32.72], [2.95, 5.44, 31.83], [3.59, 8.18, 31.84], [1.23, 9.27, 30.75], [0.56, 6.52, 30.75], [2.01, 5.55, 29.86], [4.5, 8.26, 29.9], [3.0, 7.07, 29.45], [3.56, 9.83, 29.45], [1.56, 5.14, 28.1], [0.5, 7.93, 28.26], [1.73, 8.69, 26.8]], "relaxed_positions_A": [[2.38, 1.36, 7.9], [4.74, 2.74, 9.07], [0.0, 16.42, 10.02], [0.0, 2.74, 11.98], [0.0, 0.0, 12.96], [2.37, 1.37, 13.93], [0.0, 0.0, 15.87], [2.37, 1.37, 16.84], [0.0, 2.74, 17.8], [2.37, 1.37, 19.74], [0.0, 2.74, 20.71], [0.05, 16.42, 21.56], [4.37, 2.53, 23.88], [0.13, 0.02, 24.26], [4.04, 0.54, 26.79], [0.01, 5.47, 7.9], [2.36, 6.84, 9.07], [2.37, 4.1, 10.02], [2.37, 6.84, 11.98], [2.37, 4.11, 12.96], [0.0, 5.48, 13.93], [2.37, 4.11, 15.87], [0.0, 5.48, 16.84], [2.37, 6.84, 17.8], [0.0, 5.48, 19.74], [2.37, 6.84, 20.71], [2.25, 4.05, 21.7], [2.17, 6.7, 24.0], [1.11, 4.44, 25.2], [4.1, 6.02, 26.84], [2.38, 9.58, 7.9], [4.74, 10.95, 9.07], [0.0, 8.21, 10.02], [0.0, 10.95, 11.98], [0.0, 8.21, 12.96], [2.37, 9.58, 13.93], [0.0, 8.21, 15.87], [2.37, 9.58, 16.84], [0.0, 10.95, 17.8], [2.37, 9.58, 19.74], [0.0, 10.95, 20.71], [4.7, 8.24, 21.68], [0.29, 10.88, 23.7], [0.45, 8.52, 25.27], [3.85, 11.23, 26.78], [0.01, 13.68, 7.9], [2.36, 15.06, 9.07], [2.37, 12.32, 10.02], [2.37, 15.06, 11.98], [2.37, 12.32, 12.96], [0.0, 13.69, 13.93], [2.37, 12.32, 15.87], [0.0, 13.69, 16.84], [2.37, 15.06, 17.8], [0.0, 13.69, 19.74], [2.37, 15.06, 20.71], [2.46, 12.38, 21.71], [2.48, 15.33, 23.58], [2.62, 12.39, 24.42], [0.17, 13.83, 25.15], [1.85, 10.88, 52.57], [2.89, 14.72, 51.76], [3.39, 11.91, 51.63], [0.99, 13.0, 50.58], [0.82, 15.83, 50.7], [2.16, 14.33, 50.12], [4.32, 11.67, 50.08], [3.02, 10.58, 49.15], [3.53, 13.34, 49.16], [1.15, 14.52, 48.18], [0.62, 11.77, 48.13], [2.02, 10.77, 47.24], [4.53, 13.51, 47.24], [3.07, 12.21, 46.78], [3.48, 14.94, 46.79], [1.26, 10.35, 45.57], [0.55, 13.09, 45.56], [4.5, 11.25, 44.31], [2.05, 13.98, 44.31], [0.55, 14.87, 43.06], [1.26, 12.14, 43.06], [3.48, 13.02, 41.84], [3.07, 10.28, 41.84], [4.53, 14.46, 41.39], [2.02, 11.72, 41.39], [0.59, 10.77, 40.49], [1.22, 13.51, 40.49], [3.59, 14.61, 39.45], [2.96, 11.87, 39.45], [4.39, 10.92, 38.56], [2.16, 13.66, 38.56], [0.7, 12.35, 38.1], [1.11, 15.09, 38.1], [3.63, 10.5, 36.88], [2.92, 13.24, 36.88], [2.13, 11.39, 35.63], [4.42, 14.13, 35.63], [2.92, 15.02, 34.38], [3.63, 12.29, 34.38], [1.11, 13.17, 33.16], [0.7, 10.43, 33.16], [2.14, 14.62, 32.73], [4.36, 11.85, 32.71], [2.94, 10.92, 31.81], [3.57, 13.62, 31.81], [1.2, 14.75, 30.77], [0.54, 11.96, 30.74], [2.0, 10.93, 29.77], [4.58, 13.69, 29.99], [2.93, 12.55, 29.3], [3.45, 15.13, 29.4], [1.37, 10.53, 28.11], [0.5, 13.38, 28.26], [2.34, 14.16, 27.74], [1.85, 16.35, 52.57], [2.89, 3.76, 51.76], [3.39, 0.96, 51.63], [0.99, 2.05, 50.58], [0.82, 4.88, 50.7], [2.16, 3.38, 50.12], [4.32, 0.72, 50.08], [3.02, 16.06, 49.15], [3.53, 2.39, 49.16], [1.15, 3.57, 48.18], [0.62, 0.82, 48.13], [2.02, 16.25, 47.24], [4.53, 2.56, 47.24], [3.07, 1.26, 46.78], [3.48, 3.99, 46.79], [1.26, 15.82, 45.57], [0.55, 2.14, 45.56], [4.5, 0.29, 44.31], [2.05, 3.03, 44.31], [0.55, 3.92, 43.06], [1.26, 1.19, 43.06], [3.48, 2.07, 41.84], [3.07, 15.76, 41.84], [4.53, 3.51, 41.39], [2.02, 0.77, 41.39], [0.59, 16.25, 40.49], [1.22, 2.56, 40.49], [3.59, 3.66, 39.45], [2.96, 0.92, 39.45], [4.39, 16.4, 38.56], [2.16, 2.71, 38.56], [0.7, 1.4, 38.1], [1.11, 4.14, 38.1], [3.63, 15.97, 36.88], [2.92, 2.29, 36.88], [2.13, 0.44, 35.63], [4.42, 3.18, 35.63], [2.92, 4.07, 34.38], [3.63, 1.34, 34.38], [1.11, 2.22, 33.16], [0.7, 15.91, 33.16], [2.18, 3.68, 32.69], [4.39, 0.96, 32.7], [2.99, 16.37, 31.78], [3.6, 2.69, 31.82], [1.28, 3.78, 30.73], [0.59, 1.07, 30.74], [2.04, 0.15, 29.9], [4.57, 2.85, 29.78], [3.07, 1.58, 29.38], [3.62, 4.38, 29.47], [1.39, 16.04, 28.25], [0.53, 2.58, 28.1], [1.94, 3.5, 26.76], [1.85, 5.4, 52.57], [2.89, 9.24, 51.76], [3.39, 6.43, 51.63], [0.99, 7.53, 50.58], [0.82, 10.35, 50.7], [2.16, 8.86, 50.12], [4.32, 6.2, 50.08], [3.02, 5.11, 49.15], [3.53, 7.87, 49.16], [1.15, 9.05, 48.18], [0.62, 6.29, 48.13], [2.02, 5.3, 47.24], [4.53, 8.04, 47.24], [3.07, 6.73, 46.78], [3.48, 9.47, 46.79], [1.26, 4.87, 45.57], [0.55, 7.61, 45.56], [4.5, 5.77, 44.31], [2.05, 8.51, 44.31], [0.55, 9.4, 43.06], [1.26, 6.66, 43.06], [3.48, 7.55, 41.84], [3.07, 4.81, 41.84], [4.53, 8.98, 41.39], [2.02, 6.24, 41.39], [0.59, 5.3, 40.49], [1.22, 8.03, 40.49], [3.59, 9.13, 39.45], [2.96, 6.39, 39.45], [4.39, 5.45, 38.56], [2.16, 8.18, 38.56], [0.7, 6.88, 38.1], [1.11, 9.62, 38.1], [3.63, 5.02, 36.88], [2.92, 7.76, 36.88], [2.13, 5.92, 35.63], [4.42, 8.65, 35.63], [2.92, 9.54, 34.38], [3.63, 6.81, 34.38], [1.11, 7.7, 33.16], [0.7, 4.96, 33.16], [2.16, 9.14, 32.7], [4.39, 6.4, 32.7], [2.95, 5.44, 31.82], [3.6, 8.18, 31.83], [1.25, 9.26, 30.75], [0.57, 6.51, 30.75], [2.02, 5.55, 29.85], [4.51, 8.26, 29.88], [3.02, 7.06, 29.45], [3.58, 9.83, 29.44], [1.53, 5.12, 28.11], [0.55, 7.89, 28.27], [1.73, 8.7, 26.77]], "largest_force_eV_per_A": 0.048}, "notes_on_the_results": {"warnings": ["Alone, the slab of Rb₂O has states deep in its gap, as a face that isn't fully reconstructed does. Its bare levels, the dipole and the work may therefore be far from a real surface's, and so may the line-up where the crystals hardly bond.", "SnNb₂O₆'s bare levels, and so the dipole, are those of its partly filled plane, and may be far from a real surface's. So may the line-up, where the crystals hardly bond.", "The joined cell has rearranged, moving an atom of Rb in Rb₂O by 2.5 Å, and another search could end elsewhere.", "The crystals have begun to react or mix, and the values include that. These atoms have lost at least half of their shortest bonds to their own crystal, and are bonded to the other: 1 Rb of Rb₂O (from O to O)."]}, "run_times": ["structure search with the learned potential PET-MAD and D3 (222 atoms): 824 s on 16 vCPUs (AMD EPYC).", "r²SCAN+rVV10 potentials and edges of a bulk crystal in our DFT code, 2 runs (3 to 18 atoms): 9 to 25 s each on 16 vCPUs (Intel Xeon).", "HSE06 band edges of a bulk crystal in our DFT code (3 atoms): 5 s on 16 vCPUs (AMD EPYC).", "HSE06 band edges of a bulk crystal in our DFT code (18 atoms): 12 s on 60 vCPUs (AMD EPYC).", "r²SCAN+rVV10 relaxation of a slab in our DFT code, 3 runs (60 to 222 atoms): 69 to 2,092 s each on 16 vCPUs (AMD EPYC).", "r²SCAN+rVV10 single point of a slab in our DFT code (222 atoms): 246 s on 60 vCPUs (AMD EPYC).", "r²SCAN+rVV10 single point of a slab in our DFT code, 2 runs (60 to 162 atoms): 36 to 205 s each on 16 vCPUs (Intel Xeon)."]}